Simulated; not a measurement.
{"series": "Thermal ALD from Ni(dmap)2 and AlCl3 and then H2", "what_changes": "the film or its face", "about": "These values are gathered from the members' own records, and the series may have further members that aren't given here. A pair of members is compared in the methods that have both. The methods disagree on it if two put it in opposite orders, each by more than any stated margin, and it's otherwise too close to tell if one is within that margin. Signs are counted likewise. A percentage is null where the mean size is within the margin. Agreement between methods doesn't show that they're right.", "quantities": [{"quantity": "the lowest temperature at which the precursor by itself goes on depositing its metal, or a carbide, nitride, oxide or phosphide of it, in K", "methods_and_checks": ["Our own mean-field simulations of thermal ALD on one face of the film, every 25 °C from 50 to 650 °C, with rate constants from plane-wave DFT: rev-vdW-DF2's structures and vibrations, and each functional's single points. Doses are 10 Pa of the precursor for 2 s and 100 Pa of each co-reactant for 10 s. optB88-vdW is close kin to rev-vdW-DF2, and RPBE has no dispersion, which can give a molecule a false barrier to landing. The model has only the film's own surface and buries free carbon only where a quantity says so, so it can miss the decomposition that ends a real window. It assumes that by-products never return, so that an uphill cycle can run, that a dose of Si or B limits itself, and that just one layer of a compound film can react in a cycle, and mixes freely. It also assumes that H and a co-reactant's own species don't crowd the precursor's, though in DFT's layers they do. Many windows rest on that, so a note gives rev-vdW-DF2's value with shared crowding where it differs. Each cycle has its own list of steps, whose choice can change a carbon-bearing precursor's growth hundreds of times, and decide whether there is any. A full layer can jam, since a step's products need their whole size in it, which can give a false lack of growth. Growth can be very sensitive to those sizes: making one residue 7% smaller cut one cycle's a hundredfold, and giving fragments that differ only in H their own sizes, in place of one, moved some onsets by over 200 K, in several functionals alike. Growth counts as the film's where it's near its composition, the precursor doesn't go on depositing with its residues, and no one foreign solid stays favoured, with over one atom a nm² of its foreign elements on the face, through all the doses (in unlimited growth, the precursor's) of the last cycle, or of most of the last ones where they swing. One usually is after some dose, so a real film may be impure. Growth doesn't count as self-limited where a longer dose of the precursor, or of a co-reactant with Al or Zn, was found to raise the deposit steeply, to several layers. All four functionals put every checked deposition from a halide, a carbonyl or RuO4 too far uphill, by about half of its enthalpy's mean size, so a lack of growth, or etching, may be false even where they agree. This model missed our pass mark against published processes (70% of each outcome right, and temperatures within 50 K, better than guessing their median and 75% in order). So did an earlier version, whose cases guided its changes. It ran at its own doses, on flat faces, and is fitted to no case, but wasn't built blind to any. Growth counted, self-limited or not, at any temperature that the paper tried, unless one foreign solid stayed favoured. The figures are rev-vdW-DF2's. Its new cases are too few for a pass. Of 6 processes that grew the metal, it grew it in 3, but all of those are just old cases with one more dose. In 6 that grew an oxide or a nitride, it grew no metal, but nothing else either. For 7 precursors, its temperatures of decomposition were a mean 219 K from the published ones (42% of the absolute temperature; +162 K with its sign), or 120 K (23%; +40 K) if their carbon can become graphite, against 85 K for guessing their median. Many of the published ones are only upper bounds, and one is disputed. On the old cases, which are no test of the changes, it grew the metal in 19 of the 24 that did (RPBE in 4, and rev-vdW-DF2 in 2 if every adsorbate crowds every other), and wrongly in 3 of the 11 that didn't. It was off by 78 K (16%; +58 K) in 18 lowest reported temperatures of growth, against 47 K for guessing, and by 267 K (50%; +255 K) in 8 of decomposition, or 126 K (24%; +37 K) with graphite, against 86 K. Temperatures outside 50 to 650 °C count as those ends, and without graphite 9 of the 15 precursors didn't decompose below 650 °C. Most of the processes that grew the metal burn the ligands of Ru, Rh or Ir, and none confirms the model's growth from a chloride, or of a silicide or an aluminide. The model also missed our pass mark on published processes for Co, Cu, Ni, Pt, W and four nitrides, with no silicide or aluminide among them. They were listed beforehand, but the model was then changed after runs on closely related cycles, and a few weren't calculated. In rev-vdW-DF2 it grew the metal in 13 of 15 that did (7 if every adsorbate crowds every other, and 4 in RPBE), though two of those were only a Cu precursor's own decomposition. The count stayed at 13 until more of nitrogen's steps were added, which made it 14, but that came after these results had been seen, so the gain is no test. It grew the metal in just 2 of 12 more that had been set aside as poorer tests. It grew a conducting nitride in 2 of 10 that did, and only from 450 °C. Of 28 that gave an oxide, another nitride or nothing, it wrongly grew the conductor in 11 (4 with that crowding), and nothing in 14. With O₂ or O₃ as the only co-reactant, all 12 processes of Co, Cu, Ni and W really gave oxides, but it gave the metal in 7. It was off by a mean 122 K (23% of the absolute temperature; +89 K with its sign) in 11 lowest reported temperatures of growth, most of all on the nitrides, against 79 K for guessing their median. In 11 temperatures of decomposition, many only bounds and none on Cu or Ni, it was off by 264 K (51%; +264 K), or 135 K (26%; +84 K) with graphite, against 66 K. Those figures count as 650 °C the 2 that didn't grow below that, and the 7 that didn't decompose (1 with graphite)."], "members": [{"member": "NiAl(100)", "note": "Perhaps lower in rev-vdW-DF2, r²SCAN+rVV10 and optB88-vdW. With shared crowding, 373 K. Any metal from the precursor by itself grows at this compound face's rates, though it would soon cover the face, so such growth may be false. As the precursor lands, a ligand already lets go of much of its hold on the metal, so its binding includes that, and its first barriers aren't those of the whole molecule. Whether a search finds such a form is partly chance, and can make similar precursors' binding differ by over 2 eV. The precursor's carbon has no sink in the model's main runs, so any that stays shuts the face, and limits the growth by assumption. A lack of deposition by the precursor alone, or a window's upper end, is therefore no sign that it's stable. In the other limit, if its carbon can also become graphite with no barrier, which may be too easy, the precursor alone first goes on depositing at 50 °C in rev-vdW-DF2. Only bare C atoms and chains become graphite, so any other fragments can jam the face, and delay that by over 100 K. Near or below the simulated amounts of O*, DFT's layers rebuild the face or react, so their saturation is unsure, and a real face may go on reacting.", "rev-vdW-DF2": 323.0, "r²SCAN+rVV10": 323.0, "optB88-vdW": 323.0, "RPBE": 398.0}, {"member": "NiAl(110)", "note": "No temperature can be given in RPBE. With shared crowding, 398 K. Any metal from the precursor by itself grows at this compound face's rates, though it would soon cover the face, so such growth may be false. The precursor's carbon has no sink in the model's main runs, so any that stays shuts the face, and limits the growth by assumption. A lack of deposition by the precursor alone, or a window's upper end, is therefore no sign that it's stable. In the other limit, if its carbon can also become graphite with no barrier, which may be too easy, the precursor alone first goes on depositing at 75 °C in rev-vdW-DF2. Only bare C atoms and chains become graphite, so any other fragments can jam the face, and delay that by over 100 K. Near or below the simulated amounts of O*, DFT's layers rebuild the face or react, so their saturation is unsure, and a real face may go on reacting.", "rev-vdW-DF2": 348.0, "optB88-vdW": 398.0}, {"member": "Ni₂Al₃(10-11)", "note": "Any metal from the precursor by itself grows at this compound face's rates, though it would soon cover the face, so such growth may be false. As the precursor lands, a ligand already lets go of much of its hold on the metal, so its binding includes that, and its first barriers aren't those of the whole molecule. Whether a search finds such a form is partly chance, and can make similar precursors' binding differ by over 2 eV. The precursor's carbon has no sink in the model's main runs, so any that stays shuts the face, and limits the growth by assumption. A lack of deposition by the precursor alone, or a window's upper end, is therefore no sign that it's stable. In the other limit, if its carbon can also become graphite with no barrier, which may be too easy, the precursor alone first goes on depositing at 225 °C in rev-vdW-DF2. Only bare C atoms and chains become graphite, so any other fragments can jam the face, and delay that by over 100 K. Near or below the simulated amounts of O*, DFT's layers rebuild the face or react, so their saturation is unsure, and a real face may go on reacting.", "rev-vdW-DF2": 523.0, "r²SCAN+rVV10": 798.0, "optB88-vdW": 673.0, "RPBE": 473.0}]}, {"quantity": "the lowest temperature at which one dose of the precursor by itself leaves a C atom a nm² in broken ligands, in K", "methods_and_checks": ["Our own mean-field simulations of thermal ALD on one face of the film, every 25 °C from 50 to 650 °C, with rate constants from plane-wave DFT: rev-vdW-DF2's structures and vibrations, and each functional's single points. Doses are 10 Pa of the precursor for 2 s and 100 Pa of each co-reactant for 10 s. optB88-vdW is close kin to rev-vdW-DF2, and RPBE has no dispersion, which can give a molecule a false barrier to landing. The model has only the film's own surface and buries free carbon only where a quantity says so, so it can miss the decomposition that ends a real window. It assumes that by-products never return, so that an uphill cycle can run, that a dose of Si or B limits itself, and that just one layer of a compound film can react in a cycle, and mixes freely. It also assumes that H and a co-reactant's own species don't crowd the precursor's, though in DFT's layers they do. Many windows rest on that, so a note gives rev-vdW-DF2's value with shared crowding where it differs. Each cycle has its own list of steps, whose choice can change a carbon-bearing precursor's growth hundreds of times, and decide whether there is any. A full layer can jam, since a step's products need their whole size in it, which can give a false lack of growth. Growth can be very sensitive to those sizes: making one residue 7% smaller cut one cycle's a hundredfold, and giving fragments that differ only in H their own sizes, in place of one, moved some onsets by over 200 K, in several functionals alike. Growth counts as the film's where it's near its composition, the precursor doesn't go on depositing with its residues, and no one foreign solid stays favoured, with over one atom a nm² of its foreign elements on the face, through all the doses (in unlimited growth, the precursor's) of the last cycle, or of most of the last ones where they swing. One usually is after some dose, so a real film may be impure. Growth doesn't count as self-limited where a longer dose of the precursor, or of a co-reactant with Al or Zn, was found to raise the deposit steeply, to several layers. All four functionals put every checked deposition from a halide, a carbonyl or RuO4 too far uphill, by about half of its enthalpy's mean size, so a lack of growth, or etching, may be false even where they agree. This model missed our pass mark against published processes (70% of each outcome right, and temperatures within 50 K, better than guessing their median and 75% in order). So did an earlier version, whose cases guided its changes. It ran at its own doses, on flat faces, and is fitted to no case, but wasn't built blind to any. Growth counted, self-limited or not, at any temperature that the paper tried, unless one foreign solid stayed favoured. The figures are rev-vdW-DF2's. Its new cases are too few for a pass. Of 6 processes that grew the metal, it grew it in 3, but all of those are just old cases with one more dose. In 6 that grew an oxide or a nitride, it grew no metal, but nothing else either. For 7 precursors, its temperatures of decomposition were a mean 219 K from the published ones (42% of the absolute temperature; +162 K with its sign), or 120 K (23%; +40 K) if their carbon can become graphite, against 85 K for guessing their median. Many of the published ones are only upper bounds, and one is disputed. On the old cases, which are no test of the changes, it grew the metal in 19 of the 24 that did (RPBE in 4, and rev-vdW-DF2 in 2 if every adsorbate crowds every other), and wrongly in 3 of the 11 that didn't. It was off by 78 K (16%; +58 K) in 18 lowest reported temperatures of growth, against 47 K for guessing, and by 267 K (50%; +255 K) in 8 of decomposition, or 126 K (24%; +37 K) with graphite, against 86 K. Temperatures outside 50 to 650 °C count as those ends, and without graphite 9 of the 15 precursors didn't decompose below 650 °C. Most of the processes that grew the metal burn the ligands of Ru, Rh or Ir, and none confirms the model's growth from a chloride, or of a silicide or an aluminide. The model also missed our pass mark on published processes for Co, Cu, Ni, Pt, W and four nitrides, with no silicide or aluminide among them. They were listed beforehand, but the model was then changed after runs on closely related cycles, and a few weren't calculated. In rev-vdW-DF2 it grew the metal in 13 of 15 that did (7 if every adsorbate crowds every other, and 4 in RPBE), though two of those were only a Cu precursor's own decomposition. The count stayed at 13 until more of nitrogen's steps were added, which made it 14, but that came after these results had been seen, so the gain is no test. It grew the metal in just 2 of 12 more that had been set aside as poorer tests. It grew a conducting nitride in 2 of 10 that did, and only from 450 °C. Of 28 that gave an oxide, another nitride or nothing, it wrongly grew the conductor in 11 (4 with that crowding), and nothing in 14. With O₂ or O₃ as the only co-reactant, all 12 processes of Co, Cu, Ni and W really gave oxides, but it gave the metal in 7. It was off by a mean 122 K (23% of the absolute temperature; +89 K with its sign) in 11 lowest reported temperatures of growth, most of all on the nitrides, against 79 K for guessing their median. In 11 temperatures of decomposition, many only bounds and none on Cu or Ni, it was off by 264 K (51%; +264 K), or 135 K (26%; +84 K) with graphite, against 66 K. Those figures count as 650 °C the 2 that didn't grow below that, and the 7 that didn't decompose (1 with graphite)."], "members": [{"member": "NiAl(100)", "note": "Perhaps lower in optB88-vdW. With shared crowding, 373 K. Any metal from the precursor by itself grows at this compound face's rates, though it would soon cover the face, so such growth may be false. As the precursor lands, a ligand already lets go of much of its hold on the metal, so its binding includes that, and its first barriers aren't those of the whole molecule. Whether a search finds such a form is partly chance, and can make similar precursors' binding differ by over 2 eV. The precursor's carbon has no sink in the model's main runs, so any that stays shuts the face, and limits the growth by assumption. A lack of deposition by the precursor alone, or a window's upper end, is therefore no sign that it's stable. In the other limit, if its carbon can also become graphite with no barrier, which may be too easy, the precursor alone first goes on depositing at 50 °C in rev-vdW-DF2. Only bare C atoms and chains become graphite, so any other fragments can jam the face, and delay that by over 100 K. Near or below the simulated amounts of O*, DFT's layers rebuild the face or react, so their saturation is unsure, and a real face may go on reacting.", "rev-vdW-DF2": 398.0, "r²SCAN+rVV10": 423.0, "optB88-vdW": 323.0, "RPBE": 423.0}, {"member": "NiAl(110)", "note": "None up to 923 K in RPBE. With shared crowding, 423 K. Any metal from the precursor by itself grows at this compound face's rates, though it would soon cover the face, so such growth may be false. The precursor's carbon has no sink in the model's main runs, so any that stays shuts the face, and limits the growth by assumption. A lack of deposition by the precursor alone, or a window's upper end, is therefore no sign that it's stable. In the other limit, if its carbon can also become graphite with no barrier, which may be too easy, the precursor alone first goes on depositing at 75 °C in rev-vdW-DF2. Only bare C atoms and chains become graphite, so any other fragments can jam the face, and delay that by over 100 K. Near or below the simulated amounts of O*, DFT's layers rebuild the face or react, so their saturation is unsure, and a real face may go on reacting.", "rev-vdW-DF2": 398.0, "r²SCAN+rVV10": 398.0}, {"member": "Ni₂Al₃(10-11)", "note": "None up to 923 K in RPBE. Any metal from the precursor by itself grows at this compound face's rates, though it would soon cover the face, so such growth may be false. As the precursor lands, a ligand already lets go of much of its hold on the metal, so its binding includes that, and its first barriers aren't those of the whole molecule. Whether a search finds such a form is partly chance, and can make similar precursors' binding differ by over 2 eV. The precursor's carbon has no sink in the model's main runs, so any that stays shuts the face, and limits the growth by assumption. A lack of deposition by the precursor alone, or a window's upper end, is therefore no sign that it's stable. In the other limit, if its carbon can also become graphite with no barrier, which may be too easy, the precursor alone first goes on depositing at 225 °C in rev-vdW-DF2. Only bare C atoms and chains become graphite, so any other fragments can jam the face, and delay that by over 100 K. Near or below the simulated amounts of O*, DFT's layers rebuild the face or react, so their saturation is unsure, and a real face may go on reacting.", "rev-vdW-DF2": 473.0, "r²SCAN+rVV10": 473.0, "optB88-vdW": 473.0}]}, {"quantity": "the lowest temperature at which the precursor by itself goes on depositing if its carbon can also become graphite with no barrier, in K", "methods_and_checks": ["Our own mean-field simulations of thermal ALD on one face of the film, every 25 °C from 50 to 650 °C, with rate constants from plane-wave DFT: rev-vdW-DF2's structures and vibrations, and each functional's single points. Doses are 10 Pa of the precursor for 2 s and 100 Pa of each co-reactant for 10 s. optB88-vdW is close kin to rev-vdW-DF2, and RPBE has no dispersion, which can give a molecule a false barrier to landing. The model has only the film's own surface and buries free carbon only where a quantity says so, so it can miss the decomposition that ends a real window. It assumes that by-products never return, so that an uphill cycle can run, that a dose of Si or B limits itself, and that just one layer of a compound film can react in a cycle, and mixes freely. It also assumes that H and a co-reactant's own species don't crowd the precursor's, though in DFT's layers they do. Many windows rest on that, so a note gives rev-vdW-DF2's value with shared crowding where it differs. Each cycle has its own list of steps, whose choice can change a carbon-bearing precursor's growth hundreds of times, and decide whether there is any. A full layer can jam, since a step's products need their whole size in it, which can give a false lack of growth. Growth can be very sensitive to those sizes: making one residue 7% smaller cut one cycle's a hundredfold, and giving fragments that differ only in H their own sizes, in place of one, moved some onsets by over 200 K, in several functionals alike. Growth counts as the film's where it's near its composition, the precursor doesn't go on depositing with its residues, and no one foreign solid stays favoured, with over one atom a nm² of its foreign elements on the face, through all the doses (in unlimited growth, the precursor's) of the last cycle, or of most of the last ones where they swing. One usually is after some dose, so a real film may be impure. Growth doesn't count as self-limited where a longer dose of the precursor, or of a co-reactant with Al or Zn, was found to raise the deposit steeply, to several layers. All four functionals put every checked deposition from a halide, a carbonyl or RuO4 too far uphill, by about half of its enthalpy's mean size, so a lack of growth, or etching, may be false even where they agree. This model missed our pass mark against published processes (70% of each outcome right, and temperatures within 50 K, better than guessing their median and 75% in order). So did an earlier version, whose cases guided its changes. It ran at its own doses, on flat faces, and is fitted to no case, but wasn't built blind to any. Growth counted, self-limited or not, at any temperature that the paper tried, unless one foreign solid stayed favoured. The figures are rev-vdW-DF2's. Its new cases are too few for a pass. Of 6 processes that grew the metal, it grew it in 3, but all of those are just old cases with one more dose. In 6 that grew an oxide or a nitride, it grew no metal, but nothing else either. For 7 precursors, its temperatures of decomposition were a mean 219 K from the published ones (42% of the absolute temperature; +162 K with its sign), or 120 K (23%; +40 K) if their carbon can become graphite, against 85 K for guessing their median. Many of the published ones are only upper bounds, and one is disputed. On the old cases, which are no test of the changes, it grew the metal in 19 of the 24 that did (RPBE in 4, and rev-vdW-DF2 in 2 if every adsorbate crowds every other), and wrongly in 3 of the 11 that didn't. It was off by 78 K (16%; +58 K) in 18 lowest reported temperatures of growth, against 47 K for guessing, and by 267 K (50%; +255 K) in 8 of decomposition, or 126 K (24%; +37 K) with graphite, against 86 K. Temperatures outside 50 to 650 °C count as those ends, and without graphite 9 of the 15 precursors didn't decompose below 650 °C. Most of the processes that grew the metal burn the ligands of Ru, Rh or Ir, and none confirms the model's growth from a chloride, or of a silicide or an aluminide. The model also missed our pass mark on published processes for Co, Cu, Ni, Pt, W and four nitrides, with no silicide or aluminide among them. They were listed beforehand, but the model was then changed after runs on closely related cycles, and a few weren't calculated. In rev-vdW-DF2 it grew the metal in 13 of 15 that did (7 if every adsorbate crowds every other, and 4 in RPBE), though two of those were only a Cu precursor's own decomposition. The count stayed at 13 until more of nitrogen's steps were added, which made it 14, but that came after these results had been seen, so the gain is no test. It grew the metal in just 2 of 12 more that had been set aside as poorer tests. It grew a conducting nitride in 2 of 10 that did, and only from 450 °C. Of 28 that gave an oxide, another nitride or nothing, it wrongly grew the conductor in 11 (4 with that crowding), and nothing in 14. With O₂ or O₃ as the only co-reactant, all 12 processes of Co, Cu, Ni and W really gave oxides, but it gave the metal in 7. It was off by a mean 122 K (23% of the absolute temperature; +89 K with its sign) in 11 lowest reported temperatures of growth, most of all on the nitrides, against 79 K for guessing their median. In 11 temperatures of decomposition, many only bounds and none on Cu or Ni, it was off by 264 K (51%; +264 K), or 135 K (26%; +84 K) with graphite, against 66 K. Those figures count as 650 °C the 2 that didn't grow below that, and the 7 that didn't decompose (1 with graphite)."], "members": [{"member": "NiAl(100)", "note": "Perhaps lower in rev-vdW-DF2, r²SCAN+rVV10 and optB88-vdW. With shared crowding, 373 K. Any metal from the precursor by itself grows at this compound face's rates, though it would soon cover the face, so such growth may be false. As the precursor lands, a ligand already lets go of much of its hold on the metal, so its binding includes that, and its first barriers aren't those of the whole molecule. Whether a search finds such a form is partly chance, and can make similar precursors' binding differ by over 2 eV. The precursor's carbon has no sink in the model's main runs, so any that stays shuts the face, and limits the growth by assumption. A lack of deposition by the precursor alone, or a window's upper end, is therefore no sign that it's stable. In the other limit, if its carbon can also become graphite with no barrier, which may be too easy, the precursor alone first goes on depositing at 50 °C in rev-vdW-DF2. Only bare C atoms and chains become graphite, so any other fragments can jam the face, and delay that by over 100 K. Near or below the simulated amounts of O*, DFT's layers rebuild the face or react, so their saturation is unsure, and a real face may go on reacting.", "rev-vdW-DF2": 323.0, "r²SCAN+rVV10": 323.0, "optB88-vdW": 323.0, "RPBE": 398.0}, {"member": "NiAl(110)", "note": "No temperature can be given in RPBE. With shared crowding, 398 K. Any metal from the precursor by itself grows at this compound face's rates, though it would soon cover the face, so such growth may be false. The precursor's carbon has no sink in the model's main runs, so any that stays shuts the face, and limits the growth by assumption. A lack of deposition by the precursor alone, or a window's upper end, is therefore no sign that it's stable. In the other limit, if its carbon can also become graphite with no barrier, which may be too easy, the precursor alone first goes on depositing at 75 °C in rev-vdW-DF2. Only bare C atoms and chains become graphite, so any other fragments can jam the face, and delay that by over 100 K. Near or below the simulated amounts of O*, DFT's layers rebuild the face or react, so their saturation is unsure, and a real face may go on reacting.", "rev-vdW-DF2": 348.0, "optB88-vdW": 398.0}, {"member": "Ni₂Al₃(10-11)", "note": "With shared crowding, 523 K. Any metal from the precursor by itself grows at this compound face's rates, though it would soon cover the face, so such growth may be false. As the precursor lands, a ligand already lets go of much of its hold on the metal, so its binding includes that, and its first barriers aren't those of the whole molecule. Whether a search finds such a form is partly chance, and can make similar precursors' binding differ by over 2 eV. The precursor's carbon has no sink in the model's main runs, so any that stays shuts the face, and limits the growth by assumption. A lack of deposition by the precursor alone, or a window's upper end, is therefore no sign that it's stable. In the other limit, if its carbon can also become graphite with no barrier, which may be too easy, the precursor alone first goes on depositing at 225 °C in rev-vdW-DF2. Only bare C atoms and chains become graphite, so any other fragments can jam the face, and delay that by over 100 K. Near or below the simulated amounts of O*, DFT's layers rebuild the face or react, so their saturation is unsure, and a real face may go on reacting.", "rev-vdW-DF2": 498.0, "r²SCAN+rVV10": 523.0, "optB88-vdW": 498.0, "RPBE": 473.0}]}, {"quantity": "the width of the film's window of self-limited growth up to 400 °C, in K (25 for each temperature in it)", "methods_and_checks": ["Our own mean-field simulations of thermal ALD on one face of the film, every 25 °C from 50 to 650 °C, with rate constants from plane-wave DFT: rev-vdW-DF2's structures and vibrations, and each functional's single points. Doses are 10 Pa of the precursor for 2 s and 100 Pa of each co-reactant for 10 s. optB88-vdW is close kin to rev-vdW-DF2, and RPBE has no dispersion, which can give a molecule a false barrier to landing. The model has only the film's own surface and buries free carbon only where a quantity says so, so it can miss the decomposition that ends a real window. It assumes that by-products never return, so that an uphill cycle can run, that a dose of Si or B limits itself, and that just one layer of a compound film can react in a cycle, and mixes freely. It also assumes that H and a co-reactant's own species don't crowd the precursor's, though in DFT's layers they do. Many windows rest on that, so a note gives rev-vdW-DF2's value with shared crowding where it differs. Each cycle has its own list of steps, whose choice can change a carbon-bearing precursor's growth hundreds of times, and decide whether there is any. A full layer can jam, since a step's products need their whole size in it, which can give a false lack of growth. Growth can be very sensitive to those sizes: making one residue 7% smaller cut one cycle's a hundredfold, and giving fragments that differ only in H their own sizes, in place of one, moved some onsets by over 200 K, in several functionals alike. Growth counts as the film's where it's near its composition, the precursor doesn't go on depositing with its residues, and no one foreign solid stays favoured, with over one atom a nm² of its foreign elements on the face, through all the doses (in unlimited growth, the precursor's) of the last cycle, or of most of the last ones where they swing. One usually is after some dose, so a real film may be impure. Growth doesn't count as self-limited where a longer dose of the precursor, or of a co-reactant with Al or Zn, was found to raise the deposit steeply, to several layers. All four functionals put every checked deposition from a halide, a carbonyl or RuO4 too far uphill, by about half of its enthalpy's mean size, so a lack of growth, or etching, may be false even where they agree. This model missed our pass mark against published processes (70% of each outcome right, and temperatures within 50 K, better than guessing their median and 75% in order). So did an earlier version, whose cases guided its changes. It ran at its own doses, on flat faces, and is fitted to no case, but wasn't built blind to any. Growth counted, self-limited or not, at any temperature that the paper tried, unless one foreign solid stayed favoured. The figures are rev-vdW-DF2's. Its new cases are too few for a pass. Of 6 processes that grew the metal, it grew it in 3, but all of those are just old cases with one more dose. In 6 that grew an oxide or a nitride, it grew no metal, but nothing else either. For 7 precursors, its temperatures of decomposition were a mean 219 K from the published ones (42% of the absolute temperature; +162 K with its sign), or 120 K (23%; +40 K) if their carbon can become graphite, against 85 K for guessing their median. Many of the published ones are only upper bounds, and one is disputed. On the old cases, which are no test of the changes, it grew the metal in 19 of the 24 that did (RPBE in 4, and rev-vdW-DF2 in 2 if every adsorbate crowds every other), and wrongly in 3 of the 11 that didn't. It was off by 78 K (16%; +58 K) in 18 lowest reported temperatures of growth, against 47 K for guessing, and by 267 K (50%; +255 K) in 8 of decomposition, or 126 K (24%; +37 K) with graphite, against 86 K. Temperatures outside 50 to 650 °C count as those ends, and without graphite 9 of the 15 precursors didn't decompose below 650 °C. Most of the processes that grew the metal burn the ligands of Ru, Rh or Ir, and none confirms the model's growth from a chloride, or of a silicide or an aluminide. The model also missed our pass mark on published processes for Co, Cu, Ni, Pt, W and four nitrides, with no silicide or aluminide among them. They were listed beforehand, but the model was then changed after runs on closely related cycles, and a few weren't calculated. In rev-vdW-DF2 it grew the metal in 13 of 15 that did (7 if every adsorbate crowds every other, and 4 in RPBE), though two of those were only a Cu precursor's own decomposition. The count stayed at 13 until more of nitrogen's steps were added, which made it 14, but that came after these results had been seen, so the gain is no test. It grew the metal in just 2 of 12 more that had been set aside as poorer tests. It grew a conducting nitride in 2 of 10 that did, and only from 450 °C. Of 28 that gave an oxide, another nitride or nothing, it wrongly grew the conductor in 11 (4 with that crowding), and nothing in 14. With O₂ or O₃ as the only co-reactant, all 12 processes of Co, Cu, Ni and W really gave oxides, but it gave the metal in 7. It was off by a mean 122 K (23% of the absolute temperature; +89 K with its sign) in 11 lowest reported temperatures of growth, most of all on the nitrides, against 79 K for guessing their median. In 11 temperatures of decomposition, many only bounds and none on Cu or Ni, it was off by 264 K (51%; +264 K), or 135 K (26%; +84 K) with graphite, against 66 K. Those figures count as 650 °C the 2 that didn't grow below that, and the 7 that didn't decompose (1 with graphite)."], "members": [{"member": "NiAl(100)", "note": "Any metal from the precursor by itself grows at this compound face's rates, though it would soon cover the face, so such growth may be false. As the precursor lands, a ligand already lets go of much of its hold on the metal, so its binding includes that, and its first barriers aren't those of the whole molecule. Whether a search finds such a form is partly chance, and can make similar precursors' binding differ by over 2 eV. The precursor's carbon has no sink in the model's main runs, so any that stays shuts the face, and limits the growth by assumption. A lack of deposition by the precursor alone, or a window's upper end, is therefore no sign that it's stable. In the other limit, if its carbon can also become graphite with no barrier, which may be too easy, the precursor alone first goes on depositing at 50 °C in rev-vdW-DF2. Only bare C atoms and chains become graphite, so any other fragments can jam the face, and delay that by over 100 K. Near or below the simulated amounts of O*, DFT's layers rebuild the face or react, so their saturation is unsure, and a real face may go on reacting.", "rev-vdW-DF2": 0.0, "r²SCAN+rVV10": 0.0, "optB88-vdW": 0.0, "RPBE": 0.0}, {"member": "NiAl(110)", "note": "Any metal from the precursor by itself grows at this compound face's rates, though it would soon cover the face, so such growth may be false. The precursor's carbon has no sink in the model's main runs, so any that stays shuts the face, and limits the growth by assumption. A lack of deposition by the precursor alone, or a window's upper end, is therefore no sign that it's stable. In the other limit, if its carbon can also become graphite with no barrier, which may be too easy, the precursor alone first goes on depositing at 75 °C in rev-vdW-DF2. Only bare C atoms and chains become graphite, so any other fragments can jam the face, and delay that by over 100 K. Growth counts as self-limited at 250 to 450 °C in rev-vdW-DF2; 300 to 575 °C in optB88-vdW, though it's unlimited at a lower temperature. Only thresholds tell the two apart, so it may still rise in step with the dose. Near or below the simulated amounts of O*, DFT's layers rebuild the face or react, so their saturation is unsure, and a real face may go on reacting.", "rev-vdW-DF2": 0.0, "r²SCAN+rVV10": 0.0, "optB88-vdW": 0.0, "RPBE": 0.0}, {"member": "Ni₂Al₃(10-11)", "note": "Any metal from the precursor by itself grows at this compound face's rates, though it would soon cover the face, so such growth may be false. As the precursor lands, a ligand already lets go of much of its hold on the metal, so its binding includes that, and its first barriers aren't those of the whole molecule. Whether a search finds such a form is partly chance, and can make similar precursors' binding differ by over 2 eV. The precursor's carbon has no sink in the model's main runs, so any that stays shuts the face, and limits the growth by assumption. A lack of deposition by the precursor alone, or a window's upper end, is therefore no sign that it's stable. In the other limit, if its carbon can also become graphite with no barrier, which may be too easy, the precursor alone first goes on depositing at 225 °C in rev-vdW-DF2. Only bare C atoms and chains become graphite, so any other fragments can jam the face, and delay that by over 100 K. Growth counts as self-limited at 275 to 375 and 550 to 650 °C in rev-vdW-DF2; 550 to 625 °C in RPBE, though it's unlimited at a lower temperature. Only thresholds tell the two apart, so it may still rise in step with the dose. Near or below the simulated amounts of O*, DFT's layers rebuild the face or react, so their saturation is unsure, and a real face may go on reacting.", "rev-vdW-DF2": 0.0, "r²SCAN+rVV10": 0.0, "optB88-vdW": 0.0, "RPBE": 0.0}], "agreement": {"margin": 25.0, "all methods but RPBE": {"on_each_member's_sign": {"agree": 0, "disagree": 0, "too_close_to_tell": 3}, "on_each_pair's_order": {"agree": 0, "disagree": 0, "too_close_to_tell": 3}}, "all methods": {"on_each_member's_sign": {"agree": 0, "disagree": 0, "too_close_to_tell": 3}, "on_each_pair's_order": {"agree": 0, "disagree": 0, "too_close_to_tell": 3}}, "r²SCAN+rVV10 against rev-vdW-DF2": {"on_each_member's_sign": {"agree": 0, "disagree": 0, "too_close_to_tell": 3}, "on_each_pair's_order": {"agree": 0, "disagree": 0, "too_close_to_tell": 3}, "mean_difference": 0.0, "mean_absolute_difference_as_percent_of_the_mean_size": null, "mean_absolute_difference_in_changes_between_members_as_percent_of_their_mean_size": null}, "optB88-vdW against rev-vdW-DF2": {"on_each_member's_sign": {"agree": 0, "disagree": 0, "too_close_to_tell": 3}, "on_each_pair's_order": {"agree": 0, "disagree": 0, "too_close_to_tell": 3}, "mean_difference": 0.0, "mean_absolute_difference_as_percent_of_the_mean_size": null, "mean_absolute_difference_in_changes_between_members_as_percent_of_their_mean_size": null}, "RPBE against rev-vdW-DF2": {"on_each_member's_sign": {"agree": 0, "disagree": 0, "too_close_to_tell": 3}, "on_each_pair's_order": {"agree": 0, "disagree": 0, "too_close_to_tell": 3}, "mean_difference": 0.0, "mean_absolute_difference_as_percent_of_the_mean_size": null, "mean_absolute_difference_in_changes_between_members_as_percent_of_their_mean_size": null}}}]}